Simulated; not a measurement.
{"material": "Fm-3m Li₂O(111) on Cmc2₁ SrBi₂Ta₂O₉(110)", "family": "junctions of semiconductors and insulators", "design": {"substrate": "SrBi2Ta2O9", "film": "Li2O", "fit": 1}, "method": "One abrupt interface between two stoichiometric slabs in vacuum, at 0 K, with the film strained to the substrate. Indices are on the axes of each space group's standard setting. Each crystal was relaxed beforehand in r²SCAN+rVV10 in VASP. The learned potential PET-MAD ranked its faces and endings, and with D3 chose the arrangement, and but for magnetic metals and some other magnets set the film's thinning and inner displacements and each slab's far face, which DFT holds as they are. r²SCAN+rVV10 in our DFT code (PAW, 480 eV, dipole correction) relaxed up to 6 Å on each side of the interface, and the same atoms of each slab alone, for up to three pairs of endings. The values are those of the pair with the highest work of separation less the cost of its two cuts, which is the potential's less what the bare slabs gain in DFT. Band edges are those of the unstrained bulk crystals in HSE06, plus any spin–orbit shift from r²SCAN in VASP, lined up by the atoms' potentials in each slab's middle, and followed to the interface along any field there.", "check_against_measurements": {"summary": "The valence offsets were compared with published measurements on 103 pairs, whatever face was measured, and the conduction offsets on 40, many of them derived from measured gaps. They were 0.91 and 0.93 eV off (root mean square). Half of the valence offsets were within 0.38 eV, but 19 missed by over 1 eV, and the worst by 3.9 eV. Sorted afterwards, those with a face that is said to be made neutral by a partly filled plane, or with a warning of a field, did no better than predicting no change, and those with a gap of over 6 eV were about 1.2 eV off. The work and the dipole are unchecked. About a fifth of the library was added after this comparison: most of its magnets, ordered alloys and semimetals, every crystal of over 24 atoms, and those with Pr, Nd or a noble gas.", "properties": {"valence offset": {"bar": "missed, with a mean error in a change of 0.92 eV, against a bar of 0.35 and 1.76 for predicting no change", "least_change_taken_as_resolved": "0.95 eV"}, "conduction offset": {"bar": "missed, with a mean error in a change of 0.70 eV, against a bar of 0.35 and 1.42 for predicting no change", "least_change_taken_as_resolved": "0.95 eV"}}}, "known_limit": "Our DFT code often warns that a k-mesh, which is shifted off Γ, lacks the crystal's symmetry. For 107 bulk crystals with that warning, the HSE06 gaps were within 0.1 eV of VASP's. Its effect on the slabs is untested.", "warnings": ["Only those faces of SrBi₂Ta₂O₉ that have small cells were tried, so it may have one of lower energy.", "Nothing tests how far the two crystals would react in time, or whether this interface could be grown. Other faces, endings or oxygen contents can give very different values."], "caution": "Some of these results are doubtful; see the notes after them.", "substrate": {"formula": "SrBi2Ta2O9", "space_group": "Cmc2_1", "lattice_lengths_A": [24.755, 5.533, 5.518], "face": "(110)", "cells_in_the_ending": 1, "outer_planes_before_relaxing": "O, BiO at 0.8 Å, TaO₂ at 1.3 Å, SrO₂ at 1.7 Å (the cut goes through a plane of BiO₂, and leaves it partly filled, with O)", "on_the_relaxed_bare_face": "each element's outermost atom lies at a depth of 0.0 Å for O, 0.9 Å for Bi, 1.2 Å for Ta and 1.3 Å for Sr", "hse06_gap_eV": 3.74, "r2scan_rvv10_gap_without_spin_orbit_coupling_eV": 2.9, "spin_orbit_coupling_included": true, "bare_ionisation_energy_eV": 7.13, "bare_electron_affinity_eV": 3.4}, "film": {"formula": "Li2O", "space_group": "Fm-3m", "lattice_lengths_A": [4.565, 4.565, 4.565], "face": "(111)", "cells_in_the_ending": 1, "outer_planes_before_relaxing": "Li, O at 0.7 Å, Li at 1.3 Å, Li at 2.6 Å", "on_the_relaxed_bare_face": "each element's outermost atom lies at a depth of 0.0 Å for Li and 0.6 Å for O", "note": "The lattice lengths are the unstrained crystal's, and the bare levels the strained film's.", "hse06_gap_eV": 6.67, "r2scan_rvv10_gap_without_spin_orbit_coupling_eV": 5.72, "spin_orbit_coupling_included": false, "bare_ionisation_energy_eV": 4.83, "bare_electron_affinity_eV": -1.84}, "fit": "8 cells of Li₂O(111) on 1 of SrBi₂Ta₂O₉(110), with [1-21] along [001], in 70.0 Å² and 280 atoms; the film is strained by −1.3% and −1.8% in the plane and +0.9% along its normal", "values": {"valence_offset_eV": 0.86, "conduction_offset_eV": 3.79, "work_of_separation_J_per_m2": 0.75, "shortest_distance_across_A": 1.8, "interface_dipole_eV": -1.44, "alignment": "staggered (type II), with the lower conduction edge in SrBi₂Ta₂O₉ and the higher valence edge in Li₂O"}, "standard_errors": {}, "definitions": {"valence_offset_eV": "The film's valence edge less the substrate's.", "conduction_offset_eV": "The film's conduction edge less the substrate's.", "work_of_separation_J_per_m2": "The energy to part the interface into two relaxed slabs, with the film still strained.", "shortest_distance_across_A": "The shortest distance between an atom of the substrate and one of the film.", "interface_dipole_eV": "How far joining raises the film's levels against the substrate's, from where a common vacuum level puts them."}, "search": ["the learned potential PET-MAD, with D3's dispersion, relaxed 48 placings of 3 pairs of endings, and has a work of separation of 0.88 J/m² for this one", "SrBi₂Ta₂O₉ ends, before relaxing and in one cell of its face, in O, BiO at 0.8 Å, TaO₂ at 1.3 Å, SrO₂ at 1.7 Å (the cut goes through a plane of BiO₂, and leaves it partly filled, with O)", "Li₂O ends, before relaxing and in one cell of its face, in Li, O at 0.7 Å, Li at 1.3 Å, Li at 2.6 Å"], "other_endings": ["in the same DFT with SrBi₂Ta₂O₉ ending in O, BiO at 1.0 Å, TaO₂ at 1.5 Å, SrO₂ at 1.9 Å (the cut goes through a plane of BiO₃, and leaves it partly filled, with O), which ranks 0.04 J/m² behind: valence offset +0.82 eV, conduction offset +3.75 eV, dipole −1.68 eV and work of separation 0.71 J/m², with a bare ionisation energy of 7.33 eV for SrBi₂Ta₂O₉ and Li–O nearest across (its joined cell's furthest atom, of O, moved 1.02 Å)", "in the same DFT with SrBi₂Ta₂O₉ ending in BiO, O at 0.4 Å, O at 0.7 Å, Ta at 1.2 Å (the cut goes through a plane of BiO₃, and leaves it partly filled, with BiO), which ranks 0.31 J/m² behind: valence offset +1.34 eV, conduction offset +4.27 eV, dipole −0.69 eV and work of separation 0.42 J/m², with a bare ionisation energy of 6.86 eV for SrBi₂Ta₂O₉ and Li–O nearest across (its joined cell's furthest atom, of O, moved 1.78 Å; less sure, for a rearranged joined cell and a rearranged bare slab)"], "bonding": "shortest distance across 1.80 Å (Li–O, the film's atom first); contacts within 1.17 times their covalent radii and 0.7 Å of both atoms' shortest: Li–O 8.6 per nm² at 1.80–2.18 Å, O–Ta 1.4 per nm² at 1.93 Å, Li–Bi 1.4 per nm² at 2.66 Å, Li–Sr 1.4 per nm² at 3.19 Å", "structure": {"cell_A": [[5.518, 0.0, 0.0], [0.0, 12.683, 0.0], [0.0, 0.0, 53.76]], "symbols": "O Bi O O Ta O O Sr O Ta O O O Bi Bi O O O Ta O Sr O O Ta O O Bi O O Bi O O Ta O O Sr O Ta O O O Bi Bi O O O Ta O Sr O O Ta O O Bi O O Bi O O Ta O O Sr O Ta O O O Bi Bi O O O Ta O Sr O O Ta O O Bi O O Bi O O Ta O O Sr O Ta O O O Bi Bi O O O Ta O Sr O O Ta O O Bi O Li O Li Li O Li Li O Li Li O Li Li O Li Li O Li Li O Li Li O Li Li O Li Li O Li Li O Li Li O Li Li O Li Li O Li Li O Li Li O Li Li O Li Li O Li Li O Li Li O Li Li O Li Li O Li Li O Li Li O Li Li O Li Li O Li Li O Li Li O Li Li O Li Li O Li Li O Li Li O Li Li O Li Li O Li Li O Li Li O Li Li O Li Li O Li Li O Li Li O Li Li O Li Li O Li Li O Li Li O Li Li O Li Li O Li Li O Li Li O Li Li O Li Li O Li Li O Li Li O Li Li O Li Li O Li Li O Li Li O Li", "substrate_atoms": 112, "positions_from_the_learned_potential_A": [[4.38, 2.94, 6.67], [5.14, 12.45, 7.57], [4.4, 6.86, 7.64], [2.93, 0.79, 7.8], [3.07, 2.69, 7.89], [2.58, 4.73, 7.82], [1.07, 10.96, 8.31], [0.1, 4.7, 7.94], [3.94, 10.88, 8.3], [3.02, 6.51, 8.78], [1.33, 2.69, 9.09], [4.15, 2.89, 9.38], [2.64, 8.23, 9.43], [5.33, 9.42, 9.38], [2.52, 11.8, 9.67], [5.33, 0.38, 9.57], [1.29, 5.87, 9.86], [4.09, 5.79, 10.13], [0.13, 2.05, 10.49], [1.24, 10.32, 10.92], [2.75, 3.95, 11.07], [4.01, 10.3, 10.97], [0.15, 3.86, 11.28], [0.13, 6.03, 11.4], [0.12, 7.86, 11.5], [1.55, 1.55, 11.71], [2.53, 8.8, 11.79], [4.29, 1.6, 11.91], [1.6, 5.7, 12.65], [5.3, 11.14, 12.74], [4.36, 5.65, 12.88], [2.91, 12.07, 13.14], [2.83, 1.27, 13.21], [2.89, 3.37, 13.43], [1.3, 9.64, 13.59], [0.03, 3.32, 13.65], [4.06, 9.62, 13.7], [2.83, 5.37, 14.12], [1.41, 1.36, 14.55], [4.17, 1.33, 14.71], [2.91, 7.1, 14.86], [5.3, 8.11, 14.9], [2.55, 10.61, 15.11], [0.15, 11.62, 15.15], [1.41, 4.71, 15.3], [4.17, 4.67, 15.46], [0.07, 0.67, 15.89], [1.3, 9.1, 16.31], [2.79, 2.71, 16.36], [4.06, 9.08, 16.41], [0.13, 2.67, 16.58], [0.07, 4.77, 16.8], [0.15, 6.65, 16.87], [1.6, 0.39, 17.13], [2.55, 7.58, 17.27], [4.36, 0.34, 17.36], [1.6, 4.49, 18.05], [5.3, 9.93, 18.14], [4.36, 4.44, 18.28], [2.91, 10.86, 18.54], [2.83, 0.06, 18.61], [2.89, 2.16, 18.83], [1.3, 8.43, 18.99], [0.03, 2.11, 19.05], [4.06, 8.41, 19.1], [2.83, 4.16, 19.52], [1.41, 0.16, 19.95], [4.17, 0.12, 20.11], [2.91, 5.89, 20.26], [5.3, 6.9, 20.3], [2.55, 9.4, 20.51], [0.15, 10.41, 20.55], [1.41, 3.5, 20.7], [4.17, 3.46, 20.86], [0.07, 12.14, 21.29], [1.3, 7.89, 21.71], [2.79, 1.51, 21.76], [4.06, 7.87, 21.81], [0.13, 1.46, 21.98], [0.07, 3.56, 22.2], [0.15, 5.44, 22.27], [1.6, 11.86, 22.53], [2.55, 6.37, 22.67], [4.36, 11.81, 22.76], [1.61, 3.25, 23.41], [5.33, 8.7, 23.54], [4.34, 3.24, 23.68], [2.84, 9.68, 23.91], [2.88, 11.51, 23.97], [2.92, 0.95, 24.2], [1.28, 7.24, 24.43], [5.49, 0.97, 24.39], [4.03, 7.23, 24.47], [2.79, 2.85, 24.94], [1.38, 11.73, 25.34], [4.07, 11.59, 25.58], [2.67, 4.64, 25.67], [5.34, 5.75, 25.77], [2.63, 8.13, 25.97], [5.5, 9.28, 25.99], [1.32, 2.16, 25.96], [4.1, 2.31, 26.33], [0.2, 11.02, 26.58], [1.28, 6.71, 27.12], [2.8, 0.3, 27.19], [3.94, 6.67, 27.12], [5.33, 0.22, 27.52], [0.12, 2.25, 27.73], [0.25, 4.21, 27.67], [1.3, 10.81, 28.07], [2.51, 5.09, 27.73], [1.81, 2.06, 28.42], [1.31, 5.11, 47.09], [2.23, 3.53, 46.45], [0.39, 6.7, 45.79], [2.22, 3.52, 44.47], [0.39, 6.7, 43.8], [1.3, 5.11, 43.15], [0.38, 6.7, 41.84], [1.3, 5.11, 41.18], [2.22, 3.53, 40.51], [1.3, 5.11, 39.18], [2.22, 3.53, 38.52], [0.38, 6.7, 37.85], [2.22, 3.53, 36.53], [0.38, 6.7, 35.86], [1.3, 5.11, 35.2], [0.38, 6.71, 33.9], [1.29, 5.12, 33.26], [2.15, 3.44, 32.49], [1.23, 5.19, 31.33], [4.95, 5.19, 30.7], [0.32, 6.79, 29.79], [1.31, 8.28, 47.09], [2.23, 6.7, 46.45], [0.39, 9.87, 45.79], [2.22, 6.7, 44.47], [0.39, 9.87, 43.8], [1.3, 8.28, 43.15], [0.38, 9.87, 41.84], [1.3, 8.28, 41.18], [2.22, 6.7, 40.51], [1.3, 8.28, 39.18], [2.22, 6.7, 38.52], [0.38, 9.87, 37.85], [2.22, 6.7, 36.53], [0.38, 9.87, 35.86], [1.3, 8.28, 35.2], [0.39, 9.88, 33.89], [1.31, 8.27, 33.26], [2.23, 6.72, 32.59], [1.29, 8.27, 31.25], [5.01, 8.29, 30.59], [0.51, 9.82, 29.78], [4.07, 6.7, 47.09], [4.99, 5.11, 46.45], [3.15, 8.28, 45.79], [4.98, 5.11, 44.47], [3.15, 8.28, 43.8], [4.06, 6.7, 43.15], [3.14, 8.28, 41.84], [4.06, 6.7, 41.18], [4.98, 5.11, 40.51], [4.06, 6.7, 39.18], [4.98, 5.11, 38.52], [3.14, 8.28, 37.85], [4.98, 5.11, 36.53], [3.14, 8.28, 35.86], [4.06, 6.7, 35.2], [3.15, 8.29, 33.9], [4.06, 6.7, 33.25], [4.95, 5.13, 32.61], [4.12, 6.79, 31.29], [2.21, 6.69, 30.58], [3.16, 8.27, 29.92], [1.31, 11.45, 47.09], [2.23, 9.87, 46.45], [0.39, 0.36, 45.79], [2.22, 9.87, 44.47], [0.39, 0.35, 43.8], [1.3, 11.45, 43.15], [0.38, 0.36, 41.84], [1.3, 11.45, 41.18], [2.22, 9.87, 40.51], [1.3, 11.45, 39.18], [2.22, 9.87, 38.52], [0.38, 0.36, 37.85], [2.22, 9.87, 36.53], [0.38, 0.36, 35.86], [1.3, 11.45, 35.2], [0.42, 0.31, 33.89], [1.3, 11.46, 33.23], [2.25, 9.84, 32.58], [1.3, 11.39, 31.27], [4.98, 11.4, 30.56], [0.56, 12.31, 29.33], [4.07, 9.87, 47.09], [4.99, 8.28, 46.45], [3.15, 11.45, 45.79], [4.98, 8.28, 44.47], [3.15, 11.45, 43.8], [4.06, 9.87, 43.15], [3.14, 11.45, 41.84], [4.06, 9.87, 41.18], [4.98, 8.28, 40.51], [4.06, 9.87, 39.18], [4.98, 8.28, 38.52], [3.14, 11.45, 37.85], [4.98, 8.28, 36.53], [3.14, 11.45, 35.86], [4.06, 9.87, 35.2], [3.13, 11.48, 33.84], [4.08, 9.88, 33.26], [5.01, 8.31, 32.59], [4.11, 9.83, 31.23], [2.26, 9.79, 30.69], [3.06, 11.24, 29.89], [1.31, 1.94, 47.09], [2.23, 0.36, 46.45], [0.39, 3.53, 45.79], [2.22, 0.35, 44.47], [0.39, 3.53, 43.8], [1.3, 1.94, 43.15], [0.38, 3.53, 41.84], [1.3, 1.94, 41.18], [2.22, 0.36, 40.51], [1.3, 1.94, 39.18], [2.22, 0.36, 38.52], [0.38, 3.53, 37.85], [2.22, 0.36, 36.53], [0.38, 3.53, 35.86], [1.3, 1.94, 35.2], [0.4, 3.55, 33.9], [1.27, 1.93, 33.27], [2.16, 0.45, 32.41], [1.18, 1.9, 30.47], [4.9, 2.27, 29.53], [0.38, 4.04, 29.67], [4.07, 0.36, 47.09], [4.99, 11.45, 46.45], [3.15, 1.94, 45.79], [4.98, 11.45, 44.47], [3.15, 1.94, 43.8], [4.06, 0.35, 43.15], [3.14, 1.94, 41.84], [4.06, 0.36, 41.18], [4.98, 11.45, 40.51], [4.06, 0.36, 39.18], [4.98, 11.45, 38.52], [3.14, 1.94, 37.85], [4.98, 11.45, 36.53], [3.14, 1.94, 35.86], [4.06, 0.36, 35.2], [3.1, 1.92, 33.87], [4.06, 0.38, 33.15], [4.99, 11.44, 32.54], [4.01, 0.18, 31.1], [2.24, 0.26, 30.46], [3.05, 2.11, 29.72], [4.07, 3.53, 47.09], [4.99, 1.94, 46.45], [3.15, 5.11, 45.79], [4.98, 1.94, 44.47], [3.15, 5.11, 43.8], [4.06, 3.53, 43.15], [3.14, 5.11, 41.84], [4.06, 3.53, 41.18], [4.98, 1.94, 40.51], [4.06, 3.53, 39.18], [4.98, 1.94, 38.52], [3.14, 5.11, 37.85], [4.98, 1.94, 36.53], [3.14, 5.11, 35.86], [4.06, 3.53, 35.2], [3.11, 5.09, 33.87], [4.07, 3.48, 33.19], [5.02, 1.92, 32.78], [4.09, 3.55, 31.21], [2.2, 3.61, 30.64], [3.16, 5.17, 30.3]], "relaxed_positions_A": [[4.38, 2.94, 6.67], [5.14, 12.45, 7.57], [4.4, 6.86, 7.64], [2.93, 0.79, 7.8], [3.07, 2.69, 7.89], [2.58, 4.73, 7.82], [1.07, 10.96, 8.31], [0.1, 4.7, 7.94], [3.94, 10.88, 8.3], [3.02, 6.51, 8.78], [1.33, 2.69, 9.09], [4.15, 2.89, 9.38], [2.64, 8.23, 9.43], [5.33, 9.42, 9.38], [2.52, 11.8, 9.67], [5.33, 0.38, 9.57], [1.29, 5.87, 9.86], [4.09, 5.79, 10.13], [0.13, 2.05, 10.49], [1.24, 10.32, 10.92], [2.75, 3.95, 11.07], [4.01, 10.3, 10.97], [0.15, 3.86, 11.28], [0.13, 6.03, 11.4], [0.12, 7.86, 11.5], [1.55, 1.55, 11.71], [2.53, 8.8, 11.79], [4.29, 1.6, 11.91], [1.6, 5.7, 12.65], [5.3, 11.14, 12.74], [4.36, 5.65, 12.88], [2.91, 12.07, 13.14], [2.83, 1.27, 13.21], [2.89, 3.37, 13.43], [1.3, 9.64, 13.59], [0.03, 3.32, 13.65], [4.06, 9.62, 13.7], [2.83, 5.37, 14.12], [1.41, 1.36, 14.55], [4.17, 1.33, 14.71], [2.91, 7.1, 14.86], [5.3, 8.11, 14.9], [2.55, 10.61, 15.11], [0.15, 11.62, 15.15], [1.41, 4.71, 15.3], [4.17, 4.67, 15.46], [0.07, 0.67, 15.89], [1.3, 9.1, 16.31], [2.79, 2.71, 16.36], [4.06, 9.08, 16.41], [0.13, 2.67, 16.58], [0.07, 4.77, 16.8], [0.15, 6.65, 16.87], [1.6, 0.39, 17.13], [2.55, 7.58, 17.27], [4.36, 0.34, 17.36], [1.6, 4.49, 18.05], [5.3, 9.93, 18.14], [4.36, 4.44, 18.28], [2.91, 10.86, 18.54], [2.83, 0.06, 18.61], [2.89, 2.16, 18.83], [1.3, 8.43, 18.99], [0.03, 2.11, 19.05], [4.06, 8.41, 19.1], [2.83, 4.16, 19.52], [1.41, 0.16, 19.95], [4.17, 0.12, 20.11], [2.91, 5.89, 20.26], [5.3, 6.9, 20.3], [2.55, 9.4, 20.51], [0.15, 10.41, 20.55], [1.41, 3.5, 20.7], [4.17, 3.46, 20.86], [0.07, 12.14, 21.29], [1.3, 7.89, 21.71], [2.79, 1.51, 21.76], [4.06, 7.87, 21.81], [0.13, 1.46, 21.98], [0.07, 3.56, 22.2], [0.15, 5.44, 22.27], [1.6, 11.86, 22.53], [2.55, 6.37, 22.67], [4.36, 11.81, 22.76], [1.62, 3.25, 23.4], [5.32, 8.7, 23.54], [4.34, 3.23, 23.67], [2.86, 9.67, 23.9], [2.88, 11.51, 23.97], [2.92, 0.94, 24.19], [1.28, 7.24, 24.42], [5.49, 0.96, 24.39], [4.03, 7.22, 24.46], [2.79, 2.84, 24.93], [1.38, 11.71, 25.34], [4.06, 11.59, 25.58], [2.65, 4.63, 25.65], [5.35, 5.75, 25.75], [2.64, 8.12, 25.97], [5.47, 9.27, 26.0], [1.32, 2.16, 25.95], [4.1, 2.32, 26.32], [0.21, 11.01, 26.59], [1.27, 6.7, 27.1], [2.8, 0.29, 27.23], [3.93, 6.65, 27.1], [5.35, 0.21, 27.51], [0.12, 2.26, 27.71], [0.25, 4.22, 27.65], [1.34, 10.81, 28.05], [2.5, 5.09, 27.72], [1.82, 2.1, 28.41], [1.3, 5.1, 47.16], [2.22, 3.52, 46.52], [0.39, 6.69, 45.86], [2.22, 3.52, 44.54], [0.39, 6.69, 43.87], [1.3, 5.1, 43.22], [0.38, 6.69, 41.91], [1.3, 5.1, 41.25], [2.22, 3.52, 40.58], [1.3, 5.1, 39.25], [2.22, 3.52, 38.59], [0.38, 6.69, 37.92], [2.22, 3.52, 36.6], [0.38, 6.69, 35.93], [1.3, 5.1, 35.27], [0.38, 6.7, 33.96], [1.29, 5.11, 33.3], [2.13, 3.42, 32.53], [1.23, 5.17, 31.36], [4.95, 5.17, 30.73], [0.32, 6.78, 29.8], [1.3, 8.27, 47.16], [2.22, 6.69, 46.52], [0.39, 9.86, 45.86], [2.22, 6.69, 44.54], [0.39, 9.86, 43.87], [1.3, 8.27, 43.22], [0.38, 9.86, 41.91], [1.3, 8.27, 41.25], [2.22, 6.69, 40.58], [1.3, 8.27, 39.25], [2.22, 6.69, 38.59], [0.38, 9.86, 37.92], [2.22, 6.69, 36.6], [0.38, 9.86, 35.93], [1.3, 8.27, 35.27], [0.39, 9.87, 33.94], [1.3, 8.27, 33.3], [2.23, 6.71, 32.64], [1.28, 8.26, 31.28], [4.99, 8.27, 30.61], [0.51, 9.79, 29.78], [4.06, 6.69, 47.16], [4.98, 5.1, 46.52], [3.14, 8.28, 45.86], [4.98, 5.1, 44.54], [3.14, 8.27, 43.87], [4.06, 6.69, 43.22], [3.14, 8.27, 41.91], [4.06, 6.69, 41.25], [4.98, 5.1, 40.58], [4.06, 6.69, 39.25], [4.98, 5.1, 38.59], [3.14, 8.27, 37.92], [4.98, 5.1, 36.6], [3.14, 8.27, 35.93], [4.06, 6.69, 35.27], [3.14, 8.29, 33.96], [4.05, 6.7, 33.3], [4.96, 5.13, 32.66], [4.11, 6.77, 31.33], [2.2, 6.68, 30.59], [3.15, 8.25, 29.93], [1.3, 11.44, 47.16], [2.22, 9.86, 46.52], [0.39, 0.35, 45.86], [2.22, 9.86, 44.54], [0.39, 0.35, 43.87], [1.3, 11.44, 43.22], [0.38, 0.35, 41.91], [1.3, 11.44, 41.25], [2.22, 9.86, 40.58], [1.3, 11.44, 39.25], [2.22, 9.86, 38.59], [0.38, 0.35, 37.92], [2.22, 9.86, 36.6], [0.38, 0.35, 35.93], [1.3, 11.44, 35.27], [0.42, 0.3, 33.94], [1.29, 11.45, 33.25], [2.24, 9.83, 32.6], [1.28, 11.39, 31.28], [4.97, 11.37, 30.53], [0.55, 12.28, 29.31], [4.06, 9.86, 47.16], [4.98, 8.27, 46.52], [3.14, 11.45, 45.86], [4.98, 8.27, 44.54], [3.14, 11.44, 43.87], [4.06, 9.86, 43.22], [3.14, 11.44, 41.91], [4.06, 9.86, 41.25], [4.98, 8.27, 40.58], [4.06, 9.86, 39.25], [4.98, 8.27, 38.59], [3.14, 11.44, 37.92], [4.98, 8.27, 36.6], [3.14, 11.44, 35.93], [4.06, 9.86, 35.27], [3.12, 11.47, 33.88], [4.07, 9.87, 33.29], [5.0, 8.3, 32.63], [4.11, 9.82, 31.25], [2.24, 9.77, 30.7], [3.04, 11.21, 29.87], [1.3, 1.93, 47.16], [2.22, 0.35, 46.52], [0.39, 3.52, 45.86], [2.22, 0.35, 44.54], [0.39, 3.52, 43.87], [1.3, 1.93, 43.22], [0.38, 3.52, 41.91], [1.3, 1.93, 41.25], [2.22, 0.35, 40.58], [1.3, 1.93, 39.25], [2.22, 0.35, 38.59], [0.38, 3.52, 37.92], [2.22, 0.35, 36.6], [0.38, 3.52, 35.93], [1.3, 1.93, 35.27], [0.4, 3.55, 33.97], [1.27, 1.92, 33.33], [2.16, 0.44, 32.45], [1.18, 1.87, 30.43], [4.9, 2.26, 29.5], [0.38, 4.02, 29.7], [4.06, 0.35, 47.16], [4.98, 11.45, 46.52], [3.14, 1.93, 45.86], [4.98, 11.44, 44.54], [3.14, 1.93, 43.87], [4.06, 0.35, 43.22], [3.14, 1.93, 41.91], [4.06, 0.35, 41.25], [4.98, 11.44, 40.58], [4.06, 0.35, 39.25], [4.98, 11.44, 38.59], [3.14, 1.93, 37.92], [4.98, 11.44, 36.6], [3.14, 1.93, 35.93], [4.06, 0.35, 35.27], [3.09, 1.92, 33.93], [4.06, 0.37, 33.16], [4.97, 11.43, 32.57], [4.0, 0.17, 31.09], [2.23, 0.24, 30.43], [3.06, 2.18, 29.71], [4.06, 3.52, 47.16], [4.98, 1.93, 46.52], [3.14, 5.11, 45.86], [4.98, 1.93, 44.54], [3.14, 5.1, 43.87], [4.06, 3.52, 43.22], [3.14, 5.1, 41.91], [4.06, 3.52, 41.25], [4.98, 1.93, 40.58], [4.06, 3.52, 39.25], [4.98, 1.93, 38.59], [3.14, 5.1, 37.92], [4.98, 1.93, 36.6], [3.14, 5.1, 35.93], [4.06, 3.52, 35.27], [3.11, 5.08, 33.92], [4.07, 3.48, 33.24], [5.02, 1.91, 32.83], [4.07, 3.57, 31.29], [2.19, 3.6, 30.67], [3.16, 5.16, 30.3]], "largest_force_eV_per_A": 0.079}, "notes_on_the_results": {"warnings": ["SrBi₂Ta₂O₉'s bare levels, and so the dipole, are those of its partly filled plane, and may be far from a real surface's. So may the line-up, where the crystals hardly bond."]}, "run_times": ["structure search with the learned potential PET-MAD and D3 (280 atoms): 1,885 s on 16 vCPUs (AMD EPYC).", "r²SCAN+rVV10 potentials and edges of a bulk crystal in our DFT code, 2 runs (3 to 28 atoms): 4 to 16 s each on 16 vCPUs (AMD EPYC).", "HSE06 band edges of a bulk crystal in our DFT code (28 atoms): 33 s on 60 vCPUs (AMD EPYC).", "HSE06 band edges of a bulk crystal in our DFT code (3 atoms): 4 s on 16 vCPUs (AMD EPYC).", "r²SCAN+rVV10 relaxation of a slab in our DFT code, 7 runs (112 to 280 atoms): 91 to 2,488 s each on 16 vCPUs (AMD EPYC, Intel Xeon).", "r²SCAN+rVV10 single point of a slab in our DFT code, 7 runs (112 to 280 atoms): 40 to 762 s each on 16 vCPUs (AMD EPYC, Intel Xeon)."]}